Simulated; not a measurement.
{"material": "Pbam Pb₃O₄(100) on P-4m2 AlInAs₂(100) [zincblende (110)]", "family": "junctions of semiconductors and insulators", "design": {"substrate": "AlInAs2", "film": "Pb3O4", "fit": 1}, "method": "One abrupt interface between two stoichiometric slabs in vacuum, at 0 K, with the film strained to the substrate. Indices are on the axes of each space group's standard setting. Each crystal was relaxed beforehand in r²SCAN+rVV10 in VASP. The learned potential PET-MAD ranked its faces and endings, and with D3 chose the arrangement, and but for magnetic metals and some other magnets set the film's thinning and inner displacements and each slab's far face, which DFT holds as they are. r²SCAN+rVV10 in our DFT code (PAW, 480 eV, dipole correction) relaxed up to 6 Å on each side of the interface, and the same atoms of each slab alone, for up to three pairs of endings. The values are those of the pair with the highest work of separation less the cost of its two cuts, which is the potential's less what the bare slabs gain in DFT. Band edges are those of the unstrained bulk crystals in HSE06, plus any spin–orbit shift from r²SCAN in VASP, lined up by the atoms' potentials in each slab's middle, and followed to the interface along any field there.", "check_against_measurements": {"summary": "The valence offsets were compared with published measurements on 103 pairs, whatever face was measured, and the conduction offsets on 40, many of them derived from measured gaps. They were 0.91 and 0.93 eV off (root mean square). Half of the valence offsets were within 0.38 eV, but 19 missed by over 1 eV, and the worst by 3.9 eV. Sorted afterwards, those with a face that is said to be made neutral by a partly filled plane, or with a warning of a field, did no better than predicting no change, and those with a gap of over 6 eV were about 1.2 eV off. The work and the dipole are unchecked. About a fifth of the library was added after this comparison: most of its magnets, ordered alloys and semimetals, every crystal of over 24 atoms, and those with Pr, Nd or a noble gas.", "properties": {"valence offset": {"bar": "missed, with a mean error in a change of 0.92 eV, against a bar of 0.35 and 1.76 for predicting no change", "least_change_taken_as_resolved": "0.95 eV"}, "conduction offset": {"bar": "missed, with a mean error in a change of 0.70 eV, against a bar of 0.35 and 1.42 for predicting no change", "least_change_taken_as_resolved": "0.95 eV"}}}, "warnings": ["Under this face, AlInAs₂'s ordered cell has planes with unlike shares of In and Al, where a random alloy's are alike. So its bare levels and the values belong to this ordering and ending, and needn't be the alloy's.", "AlInAs₂ is a small ordered cell, which stands for a crystal whose mixed atoms are usually disordered. Its gap and band edges may differ from a random one's by a few tenths of an eV.", "Nothing tests how far the two crystals would react in time, or whether this interface could be grown. Other faces, endings or oxygen contents can give very different values."], "substrate": {"formula": "AlInAs2", "space_group": "P-4m2", "lattice_lengths_A": [4.14, 4.14, 5.898], "face": "(100)", "cells_in_the_ending": 1, "outer_planes_before_relaxing": "AlAs, InAs at 2.1 Å", "on_the_relaxed_bare_face": "each element's outermost atom lies at a depth of 0.0 Å for As, 0.8 Å for Al and 2.2 Å for In", "hse06_gap_eV": 1.4, "r2scan_rvv10_gap_without_spin_orbit_coupling_eV": 1.22, "spin_orbit_coupling_included": true, "bare_ionisation_energy_eV": 5.44, "bare_electron_affinity_eV": 4.05}, "film": {"formula": "Pb3O4", "space_group": "Pbam", "lattice_lengths_A": [6.808, 9.883, 3.439], "face": "(100)", "cells_in_the_ending": 1, "outer_planes_before_relaxing": "O₂, Pb₃ at 1.1 Å, O₂ at 2.2 Å", "on_the_relaxed_bare_face": "each element's outermost atom lies at a depth of 0.0 Å for O and 0.9 Å for Pb", "note": "The lattice lengths are the unstrained crystal's, and the bare levels the strained film's.", "hse06_gap_eV": 1.74, "r2scan_rvv10_gap_without_spin_orbit_coupling_eV": 1.23, "spin_orbit_coupling_included": true, "bare_ionisation_energy_eV": 6.19, "bare_electron_affinity_eV": 4.45}, "fit": "2 cells of Pb₃O₄(100) on 3 of AlInAs₂(100), with [001] along [011], in 73.3 Å² and 170 atoms; the film is strained by +4.8% and +2.8% in the plane and −2.1% along its normal", "values": {"valence_offset_eV": -0.34, "conduction_offset_eV": 0.0, "work_of_separation_J_per_m2": 1.58, "shortest_distance_across_A": 1.71, "interface_dipole_eV": 0.41, "alignment": "between types I and II, as the two conduction edges are nearly level"}, "standard_errors": {}, "definitions": {"valence_offset_eV": "The film's valence edge less the substrate's.", "conduction_offset_eV": "The film's conduction edge less the substrate's.", "work_of_separation_J_per_m2": "The energy to part the interface into two relaxed slabs, with the film still strained.", "shortest_distance_across_A": "The shortest distance between an atom of the substrate and one of the film.", "interface_dipole_eV": "How far joining raises the film's levels against the substrate's, from where a common vacuum level puts them."}, "search": ["the learned potential PET-MAD, with D3's dispersion, relaxed 32 placings of 2 pairs of endings, and has a work of separation of 1.60 J/m² for this one", "AlInAs₂ ends, before relaxing and in one cell of its face, in AlAs, InAs at 2.1 Å", "Pb₃O₄ ends, before relaxing and in one cell of its face, in O₂, Pb₃ at 1.1 Å, O₂ at 2.2 Å", "AlInAs₂'s indices are on its ordered cell's axes, and its (100) is the (110) face of its parent zincblende"], "other_endings": ["in the same DFT with AlInAs₂ ending in InAs, AlAs at 2.1 Å, which ranks 0.60 J/m² behind: valence offset −0.21 eV, conduction offset +0.14 eV, dipole +0.65 eV and work of separation 0.98 J/m², with a bare ionisation energy of 5.33 eV for AlInAs₂ and O–As nearest across (its joined cell's furthest atom, of O, moved 0.87 Å)"], "bonding": "shortest distance across 1.71 Å (O–Al, the film's atom first); contacts within 1.17 times their covalent radii and 0.7 Å of both atoms' shortest: O–Al 2.7 per nm² at 1.71–1.73 Å, O–As 2.7 per nm² at 1.76–1.81 Å", "structure": {"cell_A": [[4.14, 5.898, 0.0], [-8.28, 5.898, 0.0], [0.0, 0.0, 60.48]], "symbols": "In As Al As In As Al As In As Al As In As Al As In As Al As In As Al As In As Al As In As Al As In As Al As In As Al As In As Al As In As Al As In As Al As In As Al As In As Al As In As Al As In As Al As In As Al As O O Pb Pb Pb O O O O Pb Pb Pb O O O O Pb Pb Pb O O O O Pb Pb Pb O O O O Pb Pb Pb O O O O Pb Pb Pb O O O O Pb Pb Pb O O O O Pb Pb Pb O O O O Pb Pb Pb O O O O Pb Pb Pb O O O O Pb Pb Pb O O O O Pb Pb Pb O O O O Pb Pb Pb O O O O Pb Pb Pb O O", "substrate_atoms": 72, "positions_from_the_learned_potential_A": [[-4.14, 5.46, 7.51], [-2.07, 9.97, 6.85], [-2.07, 8.85, 9.04], [-4.14, 7.5, 9.1], [-4.14, 5.88, 11.2], [-2.07, 10.16, 11.16], [-2.07, 8.85, 13.24], [-4.14, 7.5, 13.24], [-4.14, 5.9, 15.31], [-2.07, 10.2, 15.31], [-2.07, 8.85, 17.38], [-4.14, 7.5, 17.38], [-4.14, 5.9, 19.45], [-2.07, 10.2, 19.45], [-2.07, 8.85, 21.52], [-4.14, 7.5, 21.52], [-4.14, 5.9, 23.59], [-2.07, 10.2, 23.59], [-2.08, 8.83, 25.61], [-4.14, 7.48, 25.68], [-4.1, 5.93, 27.81], [-2.1, 10.3, 27.59], [-2.23, 8.57, 29.24], [-4.11, 7.33, 30.02], [-4.14, 11.36, 7.51], [2.07, 4.08, 6.85], [-6.21, 8.85, 9.04], [0.0, 1.6, 9.1], [-4.14, 11.78, 11.2], [2.07, 4.27, 11.16], [2.07, 2.95, 13.24], [0.0, 1.6, 13.24], [0.0, 0.0, 15.31], [2.07, 4.3, 15.31], [2.07, 2.95, 17.38], [0.0, 1.6, 17.38], [0.0, 0.0, 19.45], [2.07, 4.3, 19.45], [2.07, 2.95, 21.52], [0.0, 1.6, 21.52], [0.0, 0.0, 23.59], [2.07, 4.3, 23.59], [-6.21, 8.84, 25.66], [-0.01, 1.59, 25.67], [4.04, 5.9, 27.77], [2.06, 4.22, 27.77], [-6.12, 8.75, 29.85], [-0.01, 1.59, 29.83], [-0.0, 5.46, 7.51], [-2.07, 4.08, 6.85], [-2.07, 2.95, 9.04], [0.0, 7.5, 9.1], [0.0, 5.88, 11.2], [-2.07, 4.27, 11.16], [-2.07, 2.95, 13.24], [0.0, 7.5, 13.24], [-0.0, 5.9, 15.31], [-2.07, 4.3, 15.31], [-2.07, 2.95, 17.38], [0.0, 7.5, 17.38], [-0.0, 5.9, 19.45], [-2.07, 4.3, 19.45], [-2.07, 2.95, 21.52], [0.0, 7.5, 21.52], [-0.0, 5.9, 23.59], [-2.07, 4.3, 23.59], [-2.08, 2.93, 25.63], [-0.0, 7.48, 25.69], [0.02, 5.86, 27.78], [-2.06, 4.29, 27.65], [-2.05, 3.16, 29.83], [-0.01, 7.67, 29.72], [-0.19, 2.74, 53.62], [-3.55, 2.89, 53.63], [-6.73, 7.41, 52.69], [-1.98, 1.79, 52.74], [-3.39, 4.97, 52.74], [-0.37, 0.66, 51.71], [-1.76, 3.85, 51.59], [-5.91, 6.83, 50.46], [-4.63, 3.73, 50.35], [0.56, 2.21, 49.4], [-6.2, 4.84, 49.38], [-2.62, 4.52, 49.34], [-7.79, 5.95, 48.4], [-4.45, 5.8, 48.28], [-0.31, 2.85, 47.13], [-3.65, 3.0, 47.01], [-6.77, 7.47, 46.1], [-2.07, 1.89, 46.04], [-3.58, 5.16, 45.98], [-0.49, 0.77, 45.07], [-1.76, 3.87, 44.95], [-5.9, 6.83, 43.79], [-4.63, 3.72, 43.68], [0.56, 2.21, 42.76], [-6.21, 4.84, 42.71], [-2.63, 4.52, 42.64], [-7.79, 5.95, 41.73], [-4.45, 5.8, 41.62], [-0.31, 2.85, 40.46], [-3.65, 3.0, 40.34], [-6.77, 7.47, 39.44], [-2.07, 1.89, 39.37], [-3.58, 5.16, 39.31], [-0.49, 0.77, 38.4], [-1.76, 3.87, 38.28], [-5.9, 6.83, 37.13], [-4.63, 3.72, 37.01], [0.52, 2.21, 36.19], [-6.21, 4.84, 36.08], [-2.65, 4.55, 35.95], [-7.71, 5.96, 35.04], [-4.48, 5.8, 34.98], [-0.15, 2.63, 33.83], [-3.8, 3.0, 33.76], [-6.65, 7.48, 33.09], [-2.07, 1.83, 32.73], [-3.75, 5.16, 32.68], [0.13, 0.6, 31.32], [-2.09, 4.2, 31.18], [1.88, 5.68, 53.62], [-1.48, 5.84, 53.63], [-4.66, 10.36, 52.69], [0.09, 4.74, 52.74], [-1.32, 7.92, 52.74], [1.7, 3.61, 51.71], [0.31, 6.8, 51.59], [-3.84, 9.78, 50.46], [-2.56, 6.68, 50.35], [2.63, 5.16, 49.4], [-4.13, 7.78, 49.38], [-0.55, 7.47, 49.34], [-5.72, 8.9, 48.4], [-2.38, 8.75, 48.28], [1.76, 5.8, 47.13], [-1.58, 5.95, 47.01], [-4.7, 10.41, 46.1], [-0.0, 4.84, 46.04], [-1.52, 8.11, 45.98], [1.58, 3.72, 45.07], [0.31, 6.82, 44.95], [-3.83, 9.78, 43.79], [-2.56, 6.67, 43.68], [2.63, 5.16, 42.76], [-4.14, 7.79, 42.71], [-0.56, 7.47, 42.64], [-5.72, 8.9, 41.73], [-2.38, 8.75, 41.62], [1.76, 5.8, 40.46], [-1.58, 5.95, 40.34], [-4.7, 10.41, 39.44], [-0.0, 4.84, 39.37], [-1.52, 8.11, 39.31], [1.58, 3.72, 38.4], [0.31, 6.82, 38.28], [-3.83, 9.78, 37.13], [-2.56, 6.67, 37.01], [2.64, 5.14, 35.97], [-4.14, 7.78, 36.08], [-0.54, 7.47, 36.02], [-5.68, 8.85, 35.01], [-2.41, 8.75, 34.98], [2.09, 5.63, 33.7], [-1.89, 6.1, 33.59], [-4.6, 10.45, 32.66], [-0.13, 4.81, 32.55], [-1.67, 8.21, 32.84], [2.04, 3.57, 31.42], [-0.17, 6.93, 31.3]], "relaxed_positions_A": [[-4.14, 5.46, 7.51], [-2.07, 9.97, 6.85], [-2.07, 8.85, 9.04], [-4.14, 7.5, 9.1], [-4.14, 5.88, 11.2], [-2.07, 10.16, 11.16], [-2.07, 8.85, 13.24], [-4.14, 7.5, 13.24], [-4.14, 5.9, 15.31], [-2.07, 10.2, 15.31], [-2.07, 8.85, 17.38], [-4.14, 7.5, 17.38], [-4.14, 5.9, 19.45], [-2.07, 10.2, 19.45], [-2.07, 8.85, 21.52], [-4.14, 7.5, 21.52], [-4.14, 5.9, 23.59], [-2.07, 10.2, 23.59], [-2.08, 8.83, 25.62], [-4.15, 7.48, 25.69], [-4.11, 5.94, 27.83], [-2.09, 10.29, 27.63], [-2.24, 8.59, 29.32], [-4.12, 7.34, 30.06], [-4.14, 11.36, 7.51], [2.07, 4.08, 6.85], [-6.21, 8.85, 9.04], [0.0, 1.6, 9.1], [-4.14, 11.78, 11.2], [2.07, 4.27, 11.16], [2.07, 2.95, 13.24], [0.0, 1.6, 13.24], [0.0, 0.0, 15.31], [2.07, 4.3, 15.31], [2.07, 2.95, 17.38], [0.0, 1.6, 17.38], [0.0, 0.0, 19.45], [2.07, 4.3, 19.45], [2.07, 2.95, 21.52], [0.0, 1.6, 21.52], [0.0, 0.0, 23.59], [2.07, 4.3, 23.59], [-6.22, 8.84, 25.67], [-0.02, 1.59, 25.68], [4.04, 5.89, 27.75], [2.03, 4.23, 27.78], [-6.13, 8.77, 29.86], [-0.01, 1.57, 29.84], [-0.0, 5.46, 7.51], [-2.07, 4.08, 6.85], [-2.07, 2.95, 9.04], [0.0, 7.5, 9.1], [0.0, 5.88, 11.2], [-2.07, 4.27, 11.16], [-2.07, 2.95, 13.24], [0.0, 7.5, 13.24], [0.0, 5.9, 15.31], [-2.07, 4.3, 15.31], [-2.07, 2.95, 17.38], [0.0, 7.5, 17.38], [0.0, 5.9, 19.45], [-2.07, 4.3, 19.45], [-2.07, 2.95, 21.52], [0.0, 7.5, 21.52], [0.0, 5.9, 23.59], [-2.07, 4.3, 23.59], [-2.08, 2.94, 25.64], [-0.01, 7.49, 25.68], [0.0, 5.88, 27.77], [-2.07, 4.3, 27.67], [-2.03, 3.17, 29.85], [0.0, 7.66, 29.76], [-0.18, 2.74, 53.6], [-3.53, 2.9, 53.61], [-6.71, 7.41, 52.67], [-1.96, 1.79, 52.72], [-3.37, 4.97, 52.72], [-0.35, 0.66, 51.69], [-1.74, 3.86, 51.58], [-5.89, 6.84, 50.44], [-4.61, 3.73, 50.34], [0.58, 2.22, 49.38], [-6.18, 4.84, 49.36], [-2.6, 4.53, 49.32], [-7.77, 5.96, 48.38], [-4.43, 5.8, 48.27], [-0.29, 2.85, 47.11], [-3.63, 3.01, 46.99], [-6.75, 7.47, 46.08], [-2.05, 1.89, 46.02], [-3.57, 5.16, 45.96], [-0.47, 0.78, 45.05], [-1.74, 3.88, 44.93], [-5.88, 6.83, 43.78], [-4.61, 3.73, 43.66], [0.58, 2.22, 42.74], [-6.19, 4.84, 42.69], [-2.61, 4.52, 42.62], [-7.77, 5.96, 41.71], [-4.43, 5.8, 41.6], [-0.29, 2.85, 40.44], [-3.63, 3.01, 40.32], [-6.75, 7.47, 39.42], [-2.05, 1.89, 39.35], [-3.57, 5.16, 39.3], [-0.47, 0.78, 38.39], [-1.74, 3.88, 38.26], [-5.88, 6.83, 37.11], [-4.61, 3.73, 36.99], [0.54, 2.22, 36.15], [-6.19, 4.84, 36.07], [-2.64, 4.57, 35.88], [-7.68, 5.96, 35.03], [-4.47, 5.8, 34.97], [-0.13, 2.59, 33.84], [-3.76, 2.97, 33.78], [-6.64, 7.43, 33.08], [-2.05, 1.8, 32.72], [-3.72, 5.14, 32.62], [0.14, 0.58, 31.34], [-2.05, 4.23, 31.18], [1.89, 5.69, 53.6], [-1.46, 5.84, 53.61], [-4.64, 10.36, 52.67], [0.11, 4.74, 52.72], [-1.3, 7.92, 52.72], [1.72, 3.61, 51.69], [0.33, 6.81, 51.58], [-3.82, 9.79, 50.44], [-2.54, 6.68, 50.34], [2.65, 5.16, 49.38], [-4.11, 7.79, 49.36], [-0.53, 7.47, 49.32], [-5.7, 8.91, 48.38], [-2.36, 8.75, 48.27], [1.78, 5.8, 47.11], [-1.56, 5.95, 46.99], [-4.68, 10.42, 46.08], [0.02, 4.84, 46.02], [-1.5, 8.11, 45.96], [1.6, 3.73, 45.05], [0.33, 6.82, 44.93], [-3.81, 9.78, 43.78], [-2.54, 6.68, 43.66], [2.65, 5.17, 42.74], [-4.12, 7.79, 42.69], [-0.54, 7.47, 42.62], [-5.7, 8.91, 41.71], [-2.36, 8.75, 41.6], [1.78, 5.8, 40.44], [-1.56, 5.95, 40.32], [-4.68, 10.42, 39.42], [0.02, 4.84, 39.35], [-1.5, 8.11, 39.3], [1.6, 3.73, 38.39], [0.33, 6.82, 38.26], [-3.81, 9.78, 37.11], [-2.54, 6.68, 36.99], [2.67, 5.15, 35.95], [-4.12, 7.78, 36.06], [-0.53, 7.5, 35.98], [-5.66, 8.86, 35.01], [-2.38, 8.75, 34.97], [2.11, 5.63, 33.71], [-1.91, 6.1, 33.6], [-4.6, 10.42, 32.63], [-0.11, 4.79, 32.58], [-1.63, 8.19, 32.81], [2.02, 3.6, 31.42], [-0.14, 6.88, 31.34]], "largest_force_eV_per_A": 0.066}, "run_times": ["structure search with the learned potential PET-MAD and D3 (170 atoms): 438 s on 16 vCPUs (AMD EPYC).", "r²SCAN+rVV10 potentials and edges of a bulk crystal in our DFT code, 2 runs (4 to 14 atoms): 4 to 8 s each on 16 vCPUs (AMD EPYC).", "HSE06 band edges of a bulk crystal in our DFT code, 2 runs (4 to 14 atoms): 7 to 11 s each on 16 vCPUs (AMD EPYC, Intel Xeon).", "r²SCAN+rVV10 relaxation of a slab in our DFT code, 5 runs (72 to 170 atoms): 37 to 1,858 s each on 16 vCPUs (AMD EPYC, Intel Xeon).", "r²SCAN+rVV10 single point of a slab in our DFT code, 5 runs (72 to 170 atoms): 40 to 513 s each on 16 vCPUs (AMD EPYC, Intel Xeon)."]}